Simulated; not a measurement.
{"series": "Diffusion of Ru along the Σ5 (001) twist boundary of metals", "what_changes": "the host", "about": "These values are gathered from the members' own records, and the series may have further members that aren't given here. A pair of members is compared in the methods that have both. The methods disagree on it if two put it in opposite orders, each by more than any stated margin, and it's otherwise too close to tell if one is within that margin. Signs are counted likewise. A percentage is null where the mean size is within the margin. Agreement between methods doesn't show that they're right.", "quantities": [{"quantity": "activation energy in the easiest direction, in eV", "methods_and_checks": ["r²SCAN forms and saddles in the DFT code, from a learned potential's search, with the other methods as single points on those structures, scaled to their own lattices. They're at 0 K, with one defect in a small periodic cell. Each activation energy counts from the lowest state in its own cell, so a boundary that binds the mover can have a higher one than the crystal and still carry more. H, B, C, N and O were made to travel only as interstitials. This sort missed its lab check, of activation energies in metals. Differences between guests in one metal were off by 0.41 eV, or 148% of their measured size. Differences between metals' self-diffusion were off by 0.50 eV, or 54% of their measured size. Most guests' measurements are of the triple product, which includes segregation, and were compared with the route's top over the guest in the perfect crystal. The median of three of our higher-energy boundaries stood for a polycrystal. Each was taken in its easiest direction, though a real polycrystal needs the harder ones too."], "members": [{"member": "Cu (fcc)", "note": "For Ru in place of Cu, with one Cu vacancy, at the boundary: at its highest point in either direction the two sides have sheared by 0.4 Å, which one defect couldn't do to a wide boundary, so that barrier may depend on the cell's width. ", "r²SCAN": 1.08, "PBEsol": 1.11, "RPBE": 0.92}, {"member": "Mo (bcc)", "r²SCAN": 2.79, "PBEsol": 2.92, "RPBE": 2.69}, {"member": "Rh (fcc)", "r²SCAN": 2.11, "PBEsol": 2.27, "RPBE": 1.9}, {"member": "Ir (fcc)", "r²SCAN": 2.74, "PBEsol": 2.98, "RPBE": 2.55}], "agreement": {"margin": 0.05, "all methods": {"on_each_member's_sign": {"agree": 4, "disagree": 0}, "on_each_pair's_order": {"agree": 5, "disagree": 1}}, "PBEsol against r²SCAN": {"on_each_member's_sign": {"agree": 4, "disagree": 0}, "on_each_pair's_order": {"agree": 5, "disagree": 0, "too_close_to_tell": 1}, "mean_difference": 0.14, "mean_absolute_difference_as_percent_of_the_mean_size": 6.4, "mean_absolute_difference_in_changes_between_members_as_percent_of_their_mean_size": 11.5}, "RPBE against r²SCAN": {"on_each_member's_sign": {"agree": 4, "disagree": 0}, "on_each_pair's_order": {"agree": 5, "disagree": 0, "too_close_to_tell": 1}, "mean_difference": -0.165, "mean_absolute_difference_as_percent_of_the_mean_size": 7.6, "mean_absolute_difference_in_changes_between_members_as_percent_of_their_mean_size": 6.2}}}, {"quantity": "segregation energy of the lowest state, in eV (negative where it's bound)", "methods_and_checks": ["r²SCAN forms and saddles in the DFT code, from a learned potential's search, with the other methods as single points on those structures, scaled to their own lattices. They're at 0 K, with one defect in a small periodic cell. Each activation energy counts from the lowest state in its own cell, so a boundary that binds the mover can have a higher one than the crystal and still carry more. H, B, C, N and O were made to travel only as interstitials. This sort missed its lab check, of activation energies in metals. Differences between guests in one metal were off by 0.41 eV, or 148% of their measured size. Differences between metals' self-diffusion were off by 0.50 eV, or 54% of their measured size. Most guests' measurements are of the triple product, which includes segregation, and were compared with the route's top over the guest in the perfect crystal. The median of three of our higher-energy boundaries stood for a polycrystal. Each was taken in its easiest direction, though a real polycrystal needs the harder ones too."], "members": [{"member": "Cu (fcc)", "note": "For Ru in place of Cu, with one Cu vacancy, at the boundary: at its highest point in either direction the two sides have sheared by 0.4 Å, which one defect couldn't do to a wide boundary, so that barrier may depend on the cell's width. ", "r²SCAN": -0.09, "PBEsol": -0.05, "RPBE": 0.03}, {"member": "Mo (bcc)", "r²SCAN": -1.13, "PBEsol": -1.09, "RPBE": -1.06}, {"member": "Rh (fcc)", "note": "For Ru in place of Rh, with one Rh vacancy, in the perfect crystal: the final single point at its highest point in any direction is magnetic, which lowers it by 0.15 eV in r²SCAN, and it wasn't relaxed in that state.", "r²SCAN": -0.07, "PBEsol": -0.07, "RPBE": -0.06}, {"member": "Ir (fcc)", "note": "For Ru in place of Ir, with one Ir vacancy, in the perfect crystal: the final single point at its highest point in any direction is magnetic, which lowers it by 0.11 eV in r²SCAN, and it wasn't relaxed in that state.", "r²SCAN": -0.05, "PBEsol": -0.04, "RPBE": -0.04}], "agreement": {"margin": 0.05, "all methods": {"on_each_member's_sign": {"agree": 2, "disagree": 0, "too_close_to_tell": 2}, "on_each_pair's_order": {"agree": 3, "disagree": 0, "too_close_to_tell": 3}}, "PBEsol against r²SCAN": {"on_each_member's_sign": {"agree": 2, "disagree": 0, "too_close_to_tell": 2}, "on_each_pair's_order": {"agree": 3, "disagree": 0, "too_close_to_tell": 3}, "mean_difference": 0.0225, "mean_absolute_difference_as_percent_of_the_mean_size": 6.7, "mean_absolute_difference_in_changes_between_members_as_percent_of_their_mean_size": 4.6}, "RPBE against r²SCAN": {"on_each_member's_sign": {"agree": 2, "disagree": 0, "too_close_to_tell": 2}, "on_each_pair's_order": {"agree": 3, "disagree": 0, "too_close_to_tell": 3}, "mean_difference": 0.0525, "mean_absolute_difference_as_percent_of_the_mean_size": 15.7, "mean_absolute_difference_in_changes_between_members_as_percent_of_their_mean_size": 12.0}}}, {"quantity": "activation energy in the easiest direction less the perfect crystal's, in eV", "methods_and_checks": ["r²SCAN forms and saddles in the DFT code, from a learned potential's search, with the other methods as single points on those structures, scaled to their own lattices. They're at 0 K, with one defect in a small periodic cell. Each activation energy counts from the lowest state in its own cell, so a boundary that binds the mover can have a higher one than the crystal and still carry more. H, B, C, N and O were made to travel only as interstitials. This sort missed its lab check, of activation energies in metals. Differences between guests in one metal were off by 0.41 eV, or 148% of their measured size. Differences between metals' self-diffusion were off by 0.50 eV, or 54% of their measured size. Most guests' measurements are of the triple product, which includes segregation, and were compared with the route's top over the guest in the perfect crystal. The median of three of our higher-energy boundaries stood for a polycrystal. Each was taken in its easiest direction, though a real polycrystal needs the harder ones too."], "members": [{"member": "Cu (fcc)", "note": "For Ru in place of Cu, with one Cu vacancy, at the boundary: at its highest point in either direction the two sides have sheared by 0.4 Å, which one defect couldn't do to a wide boundary, so that barrier may depend on the cell's width. ", "r²SCAN": -1.31, "PBEsol": -1.46, "RPBE": -1.29}, {"member": "Mo (bcc)", "r²SCAN": -1.14, "PBEsol": -0.84, "RPBE": -0.8}, {"member": "Rh (fcc)", "note": "For Ru in place of Rh, with one Rh vacancy, in the perfect crystal: the final single point at its highest point in any direction is magnetic, which lowers it by 0.15 eV in r²SCAN, and it wasn't relaxed in that state.", "r²SCAN": -1.8, "PBEsol": -2.17, "RPBE": -1.86}, {"member": "Ir (fcc)", "note": "For Ru in place of Ir, with one Ir vacancy, in the perfect crystal: the final single point at its highest point in any direction is magnetic, which lowers it by 0.11 eV in r²SCAN, and it wasn't relaxed in that state.", "r²SCAN": -1.68, "PBEsol": -1.92, "RPBE": -1.71}], "agreement": {"margin": 0.05, "all methods": {"on_each_member's_sign": {"agree": 4, "disagree": 0}, "on_each_pair's_order": {"agree": 6, "disagree": 0}}, "PBEsol against r²SCAN": {"on_each_member's_sign": {"agree": 4, "disagree": 0}, "on_each_pair's_order": {"agree": 6, "disagree": 0}, "mean_difference": -0.115, "mean_absolute_difference_as_percent_of_the_mean_size": 17.9, "mean_absolute_difference_in_changes_between_members_as_percent_of_their_mean_size": 89.4}, "RPBE against r²SCAN": {"on_each_member's_sign": {"agree": 4, "disagree": 0}, "on_each_pair's_order": {"agree": 6, "disagree": 0}, "mean_difference": 0.0675, "mean_absolute_difference_as_percent_of_the_mean_size": 7.6, "mean_absolute_difference_in_changes_between_members_as_percent_of_their_mean_size": 53.2}}}, {"quantity": "activation energy of that mover's dilute flux in the easiest direction less the perfect crystal's, in eV (with the segregation energy counted)", "methods_and_checks": ["r²SCAN forms and saddles in the DFT code, from a learned potential's search, with the other methods as single points on those structures, scaled to their own lattices. They're at 0 K, with one defect in a small periodic cell. Each activation energy counts from the lowest state in its own cell, so a boundary that binds the mover can have a higher one than the crystal and still carry more. H, B, C, N and O were made to travel only as interstitials. This sort missed its lab check, of activation energies in metals. Differences between guests in one metal were off by 0.41 eV, or 148% of their measured size. Differences between metals' self-diffusion were off by 0.50 eV, or 54% of their measured size. Most guests' measurements are of the triple product, which includes segregation, and were compared with the route's top over the guest in the perfect crystal. The median of three of our higher-energy boundaries stood for a polycrystal. Each was taken in its easiest direction, though a real polycrystal needs the harder ones too."], "members": [{"member": "Cu (fcc)", "note": "For Ru in place of Cu, with one Cu vacancy, at the boundary: at its highest point in either direction the two sides have sheared by 0.4 Å, which one defect couldn't do to a wide boundary, so that barrier may depend on the cell's width. ", "r²SCAN": -1.4, "PBEsol": -1.51, "RPBE": -1.26}, {"member": "Mo (bcc)", "r²SCAN": -2.27, "PBEsol": -1.93, "RPBE": -1.86}, {"member": "Rh (fcc)", "note": "For Ru in place of Rh, with one Rh vacancy, in the perfect crystal: the final single point at its highest point in any direction is magnetic, which lowers it by 0.15 eV in r²SCAN, and it wasn't relaxed in that state.", "r²SCAN": -1.88, "PBEsol": -2.24, "RPBE": -1.92}, {"member": "Ir (fcc)", "note": "For Ru in place of Ir, with one Ir vacancy, in the perfect crystal: the final single point at its highest point in any direction is magnetic, which lowers it by 0.11 eV in r²SCAN, and it wasn't relaxed in that state.", "r²SCAN": -1.73, "PBEsol": -1.97, "RPBE": -1.75}], "agreement": {"margin": 0.05, "all methods": {"on_each_member's_sign": {"agree": 4, "disagree": 0}, "on_each_pair's_order": {"agree": 4, "disagree": 1, "too_close_to_tell": 1}}, "PBEsol against r²SCAN": {"on_each_member's_sign": {"agree": 4, "disagree": 0}, "on_each_pair's_order": {"agree": 4, "disagree": 1, "too_close_to_tell": 1}, "mean_difference": -0.0925, "mean_absolute_difference_as_percent_of_the_mean_size": 14.4, "mean_absolute_difference_in_changes_between_members_as_percent_of_their_mean_size": 80.8}, "RPBE against r²SCAN": {"on_each_member's_sign": {"agree": 4, "disagree": 0}, "on_each_pair's_order": {"agree": 5, "disagree": 1}, "mean_difference": 0.122, "mean_absolute_difference_as_percent_of_the_mean_size": 8.4, "mean_absolute_difference_in_changes_between_members_as_percent_of_their_mean_size": 54.7}}}]}